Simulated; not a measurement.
{"formula": "Bi3AsO7", "space_group": "P-1", "property": "Bader charges", "method": {"name": "r²SCAN, with Bader's analysis of the density", "program": "our DFT code", "known_error": "In our tests on over 100 crystals, our DFT code's and VASP's mean charges of an element differed by 0.01 e in the median, and by about 0.3 e at most, in perchlorates, where our DFT code's match a calculation with all the electrons."}, "notes": ["Sites are numbered by element in the order of the structure's list, and are given only where an element's atoms differ by 0.05 e or more.", "A Bader charge is not an oxidation state: in a salt it's usually smaller, and in an alloy it also counts how the atoms share the space.", "Our own script averages the atoms' charges, and gives any maximum of the density on a bond between two like atoms of a non-metal or metalloid to those atoms.", "The values leave out spin–orbit coupling.", "The remaining notes are on the crystal's structure and ground state.", "With spin–orbit coupling a gap in r²SCAN is usually too narrow, so it needn't be nearer the real one than the gap without."], "structure": {"cell": {"a": 6.341, "b": 7.135, "c": 7.455, "alpha": 74.3, "beta": 89.22, "gamma": 74.87}, "sites": [["Bi", "2i", 0.2324, 0.5858, 0.3506], ["Bi", "2i", 0.2637, 0.5101, 0.8703], ["Bi", "2i", 0.4877, 0.01, 0.2531], ["As", "1a", 0, 0, 0], ["As", "1b", 0, 0, 0.5], ["O", "2i", 0.0851, 0.9411, 0.2659], ["O", "2i", 0.1197, 0.7328, 0.6042], ["O", "2i", 0.1468, 0.737, 0.0314], ["O", "2i", 0.2487, 0.0744, 0.9451], ["O", "2i", 0.2632, 0.0522, 0.518], ["O", "2i", 0.455, 0.3774, 0.1733], ["O", "2i", 0.4675, 0.339, 0.6548]], "relaxed_in": "r²SCAN", "starting_structure": "a guess, made by putting other elements into another crystal's structure, and relaxing or resizing it with learned potentials"}, "values": {"mean_charges_e": {"Bi": 1.96, "As": 2.85, "O": -1.25}, "charges_of_unlike_sites_e": {"Bi1": 1.92, "Bi2": 1.93, "Bi3": 2.03}, "mean_basin_volumes_Å3": {"Bi": 19.1, "As": 6.2, "O": 13.3}}, "ground_state": {"method": "r²SCAN", "program": "our DFT code", "energy_above_hull_meV_per_atom": 63, "magnetic_order": "none"}, "notes_on_the_results": {"notes": ["The remaining notes are on the crystal's structure and ground state.", "Without spin–orbit coupling, a wide gap in r²SCAN of an oxide of Bi is typically within about 10% of the measured edge of absorption."]}, "run_times": {"this_property": ["Our DFT code, r²SCAN single point with Bader charges (22 atoms, 144 k-points): 20 s on 16 vCPUs (AMD EPYC)."]}}